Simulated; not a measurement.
{"property": "local vibrational modes of a defect", "host": "zinc-blende GaP", "formula": "GaP", "defect": "O on a site of P paired with a vacancy of Ga", "symbol": "O_P–v_Ga", "charge": "-1", "method": "Plane-wave PAW DFT in VASP 6.6.1, in the meta-GGA r²SCAN, was to relax the defect in a supercell, of 64 sites with a 2×2×2 k-mesh, and find its modes by finite displacements. The form and spin that it starts from were the lowest at this charge in HSE06, in a search of many sites, shapes and spins in our DFT code, on an earlier build, in which this charge is stable for some Fermi levels. That leaves out states whose carrier spreads into the host's bands. Such a search misses a lower form in about 4% of cases.", "no_result_in_r²SCAN_in_that_cell": "Its highest filled level and its lowest empty one nearly coincide. So it has no wavenumbers here, which doesn't show that the real defect lacks local modes.", "run_times": ["r²SCAN relaxation, force constants and local modes, in VASP, with no result: 1,351 s on 32 vCPUs (AMD EPYC)."]}